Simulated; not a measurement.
{"formula": "Ca5Al2N4", "space_group": "Cmce", "property": "Bader charges", "method": {"name": "r²SCAN, with Bader's analysis of the density", "program": "our DFT code", "known_error": "In our tests on over 100 crystals, our DFT code's and VASP's mean charges of an element differed by 0.01 e in the median, and by about 0.3 e at most, in perchlorates, where our DFT code's match a calculation with all the electrons."}, "notes": ["Sites are numbered by element in the order of the structure's list, and are given only where an element's atoms differ by 0.05 e or more.", "A Bader charge is not an oxidation state: in a salt it's usually smaller, and in an alloy it also counts how the atoms share the space.", "Our own script averages the atoms' charges, and gives any maximum of the density on a bond between two like atoms of a non-metal or metalloid to those atoms.", "Electrons between the atoms, as in an electride, count as an atom's unless the density has a maximum there.", "The remaining notes are on the crystal's structure and ground state.", "r²SCAN can give a metal moments that are too large, or that the real one lacks, and can choose the wrong order."], "caution": "The crystal's structure or ground state is in some doubt; see the notes after the results.", "structure": {"cell": {"a": 4.848, "b": 11.107, "c": 14.408}, "sites": [["Ca", "4a", 0, 0, 0], ["Ca", "8f", 0, 0.1152, 0.3271], ["Ca", "8f", 0, 0.2285, 0.5794], ["Al", "8f", 0, 0.0902, 0.8141], ["N", "8f", 0, 0.0752, 0.1579], ["N", "8f", 0, 0.1933, 0.9163]], "relaxed_in": "r²SCAN", "starting_structure": "a guess, made by putting other elements into another crystal's structure, and relaxing or resizing it with learned potentials"}, "values": {"mean_charges_e": {"Ca": 1.4, "Al": 1.15, "N": -2.22}, "charges_of_unlike_sites_e": {"Ca1": 1.32, "Ca2": 1.41, "Ca3": 1.42}, "mean_basin_volumes_Å3": {"Ca": 14.0, "Al": 16.4, "N": 20.7}, "electrons_outside_the_atoms_per_formula_unit": 0.41}, "ground_state": {"method": "r²SCAN", "program": "our DFT code", "energy_above_hull_meV_per_atom": 41, "magnetic_order": "ferromagnetic", "kind_of_order_is_decided_in_this_method": false}, "notes_on_the_results": {"notes": ["The density has maxima away from the nuclei, whose 0.41 electrons per formula unit belong to no atom.", "The basins leave out 4% of the cell, where the density is under 0.001 electrons per bohr³ or belongs to no atom.", "The remaining notes are on the crystal's structure and ground state.", "The magnetic order is undecided, since a rougher run with opposed spins, which are slight within the atomic spheres, ended near or below parallel spins and wasn't followed up."]}, "run_times": {"this_property": ["Our DFT code, r²SCAN single point with Bader charges (22 atoms, 240 k-points, spin-polarised): 51 s on 16 vCPUs (AMD EPYC)."]}}